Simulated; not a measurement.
{"series": "Wet etching by F⁻, with 3 further water molecules: Si(SiH₃)–H, with H or F on the centre", "what_changes": "the number of F groups on the centre", "about": "These values are gathered from the members' own records, and the series may have further members that aren't given here. A pair of members is compared in the methods that have both. The methods disagree on it if two put it in opposite orders, each by more than any stated margin, and it's otherwise too close to tell if one is within that margin. Signs are counted likewise. A percentage is null where the mean size is within the margin. Agreement between methods doesn't show that they're right.", "quantities": [{"quantity": "the free-energy barrier at 25 °C, in kJ/mol, as the largest rise from the separate reactants, their complex or an intermediate", "methods_and_checks": ["Each cluster is a free molecule, whose name gives the bond that breaks after a dash, or as atoms 1 and 2 of its SMILES, and one step's rate isn't a film's etch rate. The functionals' values are def2-TZVPD single points by PySCF 2.15.1, in SMD water unless another continuum is named, on B3LYP-D4's structures, which a learned potential proposed, and with B3LYP-D4's vibrations. Any CCSD(T) is Psi4 1.11's DLPNO, with MP2's correction to the basis limit and ωB97M-V's solvation. The separate reactants are the cluster alone, and the etchant with its waters, each at 1 mol/L but for water, which is pure. Every method's barrier is along the path whose top is the lowest found by ωB97M-V, though it may start from a minimum beside that path, and every method's highest free energy is on that same path, which needn't be the lowest by the other methods. These calculations missed their check against measurements. ωB97M-V's barriers are 13 kJ/mol (17%) off on average for molecules in water, and order 49 of 53 clearly different pairs rightly, but its differences are about as far off as the measured ones are large. Against films' etch rates it's 27 kJ/mol (30%) off for Si, Ge and their compounds, and 44 (54%) too low for metals' oxides. It orders only 24 of 35 clear pairs of films rightly, and wrongly makes nitride faster than silica in dilute HF, and Ge slower than Si in H₂O₂."], "members": [{"member": "SiH₂(SiH₃)–H", "note": "Associative.", "ωB97M-V": 114.1, "PBE0-D3(BJ)": 106.6, "r²SCAN-D4": 96.3, "LC-ωPBE-D3(BJ)": 118.6, "CCSD(T)": 122.9, "ωB97M-V in C-PCM": 108.6}, {"member": "SiH(SiH₃)F–H", "note": "Associative.", "ωB97M-V": 92.0, "PBE0-D3(BJ)": 83.9, "r²SCAN-D4": 70.0, "LC-ωPBE-D3(BJ)": 97.9, "CCSD(T)": 98.9, "ωB97M-V in C-PCM": 93.1}, {"member": "Si(SiH₃)F₂–H", "note": "Associative.", "ωB97M-V": 92.7, "PBE0-D3(BJ)": 91.4, "r²SCAN-D4": 86.7, "LC-ωPBE-D3(BJ)": 92.0, "CCSD(T)": 100.0, "ωB97M-V in C-PCM": 89.8}], "agreement": {"margin": 4.0, "all methods": {"on_each_member's_sign": {"agree": 3, "disagree": 0}, "on_each_pair's_order": {"agree": 2, "disagree": 1}}, "PBE0-D3(BJ) against ωB97M-V": {"on_each_member's_sign": {"agree": 3, "disagree": 0}, "on_each_pair's_order": {"agree": 2, "disagree": 0, "too_close_to_tell": 1}, "mean_difference": -5.63, "mean_absolute_difference_as_percent_of_the_mean_size": 5.7, "mean_absolute_difference_in_changes_between_members_as_percent_of_their_mean_size": 30.8}, "r²SCAN-D4 against ωB97M-V": {"on_each_member's_sign": {"agree": 3, "disagree": 0}, "on_each_pair's_order": {"agree": 2, "disagree": 0, "too_close_to_tell": 1}, "mean_difference": -15.3, "mean_absolute_difference_as_percent_of_the_mean_size": 15.3, "mean_absolute_difference_in_changes_between_members_as_percent_of_their_mean_size": 72.4}, "LC-ωPBE-D3(BJ) against ωB97M-V": {"on_each_member's_sign": {"agree": 3, "disagree": 0}, "on_each_pair's_order": {"agree": 2, "disagree": 0, "too_close_to_tell": 1}, "mean_difference": 3.23, "mean_absolute_difference_as_percent_of_the_mean_size": 3.7, "mean_absolute_difference_in_changes_between_members_as_percent_of_their_mean_size": 29.9}, "CCSD(T) against ωB97M-V": {"on_each_member's_sign": {"agree": 3, "disagree": 0}, "on_each_pair's_order": {"agree": 2, "disagree": 0, "too_close_to_tell": 1}, "mean_difference": 7.67, "mean_absolute_difference_as_percent_of_the_mean_size": 7.7, "mean_absolute_difference_in_changes_between_members_as_percent_of_their_mean_size": 8.6}, "ωB97M-V in C-PCM against ωB97M-V": {"on_each_member's_sign": {"agree": 3, "disagree": 0}, "on_each_pair's_order": {"agree": 2, "disagree": 0, "too_close_to_tell": 1}, "mean_difference": -2.43, "mean_absolute_difference_as_percent_of_the_mean_size": 3.2, "mean_absolute_difference_in_changes_between_members_as_percent_of_their_mean_size": 29.9}}}, {"quantity": "the path's highest free energy above the separate reactants at 25 °C, in kJ/mol", "methods_and_checks": ["Each cluster is a free molecule, whose name gives the bond that breaks after a dash, or as atoms 1 and 2 of its SMILES, and one step's rate isn't a film's etch rate. The functionals' values are def2-TZVPD single points by PySCF 2.15.1, in SMD water unless another continuum is named, on B3LYP-D4's structures, which a learned potential proposed, and with B3LYP-D4's vibrations. Any CCSD(T) is Psi4 1.11's DLPNO, with MP2's correction to the basis limit and ωB97M-V's solvation. The separate reactants are the cluster alone, and the etchant with its waters, each at 1 mol/L but for water, which is pure. Every method's barrier is along the path whose top is the lowest found by ωB97M-V, though it may start from a minimum beside that path, and every method's highest free energy is on that same path, which needn't be the lowest by the other methods. These calculations missed their check against measurements. ωB97M-V's barriers are 13 kJ/mol (17%) off on average for molecules in water, and order 49 of 53 clearly different pairs rightly, but its differences are about as far off as the measured ones are large. Against films' etch rates it's 27 kJ/mol (30%) off for Si, Ge and their compounds, and 44 (54%) too low for metals' oxides. It orders only 24 of 35 clear pairs of films rightly, and wrongly makes nitride faster than silica in dilute HF, and Ge slower than Si in H₂O₂."], "members": [{"member": "SiH₂(SiH₃)–H", "ωB97M-V": 114.1, "PBE0-D3(BJ)": 106.6, "r²SCAN-D4": 96.3, "LC-ωPBE-D3(BJ)": 118.6, "CCSD(T)": 122.9, "ωB97M-V in C-PCM": 108.6}, {"member": "SiH(SiH₃)F–H", "ωB97M-V": 91.0, "PBE0-D3(BJ)": 83.9, "r²SCAN-D4": 70.0, "LC-ωPBE-D3(BJ)": 97.9, "CCSD(T)": 98.9, "ωB97M-V in C-PCM": 87.9}, {"member": "Si(SiH₃)F₂–H", "ωB97M-V": 77.5, "PBE0-D3(BJ)": 82.0, "r²SCAN-D4": 72.5, "LC-ωPBE-D3(BJ)": 83.5, "CCSD(T)": 91.1, "ωB97M-V in C-PCM": 70.8}], "agreement": {"margin": 4.0, "all methods": {"on_each_member's_sign": {"agree": 3, "disagree": 0}, "on_each_pair's_order": {"agree": 2, "disagree": 0, "too_close_to_tell": 1}}, "PBE0-D3(BJ) against ωB97M-V": {"on_each_member's_sign": {"agree": 3, "disagree": 0}, "on_each_pair's_order": {"agree": 2, "disagree": 0, "too_close_to_tell": 1}, "mean_difference": -3.37, "mean_absolute_difference_as_percent_of_the_mean_size": 6.8, "mean_absolute_difference_in_changes_between_members_as_percent_of_their_mean_size": 32.8}, "r²SCAN-D4 against ωB97M-V": {"on_each_member's_sign": {"agree": 3, "disagree": 0}, "on_each_pair's_order": {"agree": 2, "disagree": 0, "too_close_to_tell": 1}, "mean_difference": -14.6, "mean_absolute_difference_as_percent_of_the_mean_size": 15.5, "mean_absolute_difference_in_changes_between_members_as_percent_of_their_mean_size": 43.7}, "LC-ωPBE-D3(BJ) against ωB97M-V": {"on_each_member's_sign": {"agree": 3, "disagree": 0}, "on_each_pair's_order": {"agree": 3, "disagree": 0}, "mean_difference": 5.8, "mean_absolute_difference_as_percent_of_the_mean_size": 6.2, "mean_absolute_difference_in_changes_between_members_as_percent_of_their_mean_size": 6.6}, "CCSD(T) against ωB97M-V": {"on_each_member's_sign": {"agree": 3, "disagree": 0}, "on_each_pair's_order": {"agree": 3, "disagree": 0}, "mean_difference": 10.1, "mean_absolute_difference_as_percent_of_the_mean_size": 10.7, "mean_absolute_difference_in_changes_between_members_as_percent_of_their_mean_size": 15.6}, "ωB97M-V in C-PCM against ωB97M-V": {"on_each_member's_sign": {"agree": 3, "disagree": 0}, "on_each_pair's_order": {"agree": 3, "disagree": 0}, "mean_difference": -5.1, "mean_absolute_difference_as_percent_of_the_mean_size": 5.4, "mean_absolute_difference_in_changes_between_members_as_percent_of_their_mean_size": 9.8}}}]}